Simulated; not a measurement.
{"property": "segregation of a dopant, solute or vacancy to a planar fault", "host": "Ti", "host_structure": "hcp", "fault": "top of the slip by 1/3[-1 2 -1 0] on (1 0 -1 0)", "guest": "La on a site of Ti", "series": ["Guests on sites of Ti at the top of the slip by 1/3[-1 2 -1 0] on (1 0 -1 0) in hcp Ti"], "definition": "A segregation energy is that of the cell with the guest at a site, less that with it at the reference, 11.1 Å from the fault's middle. A negative one means that the fault binds the guest. The crystal has slipped by 0.35 of the vector, where its energy is highest, so a negative one lowers the barrier to slip.", "method": "r²SCAN, with plane waves and PAW, in a fixed periodic cell of 144 sites, in which the faults lie 23 Å apart and the guest 11.0 Å from its images. The learned potential PET-MAD, which knows no charge, relaxed 15 starts, with the guest or its neighbours pushed off each site. r²SCAN relaxed every atom, from each ideal site, keeping each start's symmetry, with each atomic plane's centre held sideways. The plane waves faded out smoothly about a cutoff of 360 eV, with Gaussian smearing of 0.2 eV, and energies are taken to zero width. It was relaxed on 3×3×1 k-points, and its energy is on 6×6×2. The DFT code's search for lower electronic states ran on each final structure, on the coarser mesh, and included magnetic ones. PBEsol and RPBE repeated the main sites as single points on r²SCAN's structures, at 330 and 330 eV. The structures were scaled by 0.989 for PBEsol and 1.011 for RPBE, which brings the pure host to that functional's own volume. There is no spin–orbit coupling, and no vibration or temperature. Neighbours are listed out to 3.51 Å, or to 1.22 times the nearest one's distance if that is more.", "known_errors": "These segregation energies haven't been checked against measurements. Wider or longer cells, or denser k-meshes, moved the energies of ten substitutional solutes in nonmagnetic elemental metals by 0.005 eV (5%) on average, and at most by 0.02. Larger cells weren't tried in compounds. A search with three times the starts and no symmetry changed one of 13 cases drawn at random, none of them an interstitial, by over 0.01 eV. That was Ni in TiN, by 0.06, which can leave its site in several directions. A metal's expansion is an estimate, corrected by the finer mesh's stress and a guessed stiffness, and can differ by 0.05 Å from its relaxed structure's.", "doubts": ["Some of these results are doubtful; see the notes after them."], "segregation_energy_on_the_site_nearest_the_fault's_middle_eV": {"PBEsol": -0.481, "RPBE": -0.545}, "lowest_site_near_the_fault": {"height_ang": -1.85, "segregation_energy_eV": {"PBEsol": -0.491, "RPBE": -0.519}}, "sites": [{"height_ang": -0.81, "segregation_energy_eV": {"PBEsol": -0.481, "RPBE": -0.545}, "r2SCAN": {"without_the_guest": {"neighbours_ang": "1 Ti at 2.703, 6 Ti at 2.935, 2 Ti at 2.994, 2 Ti at 3.014, 2 Ti at 3.416", "moment_muB": -0.44}, "neighbours_ang": "1 Ti at 2.685, 1 Ti at 3.053, 2 Ti at 3.070, 2 Ti at 3.097, 2 Ti at 3.112, 1 Ti at 3.158, 1 Ti at 3.249, 1 Ti at 3.280, 2 Ti at 3.400", "move_off_the_site_ang": 0.18, "moment_muB": -0.02}}, {"height_ang": -1.85, "segregation_energy_eV": {"PBEsol": -0.491, "RPBE": -0.519}, "r2SCAN": {"without_the_guest": {"neighbours_ang": "1 Ti at 2.703, 2 Ti at 2.801, 2 Ti at 2.898, 6 Ti at 2.935", "moment_muB": 0.41}, "neighbours_ang": "1 Ti at 2.688, 2 Ti at 3.021, 3 Ti at 3.028, 2 Ti at 3.061, 1 Ti at 3.160, 1 Ti at 3.185, 1 Ti at 3.224", "move_off_the_site_ang": 0.29, "moment_muB": 0.03}}, {"height_ang": -3.42, "r2SCAN": {"without_the_guest": {"neighbours_ang": "2 Ti at 2.801, 4 Ti at 2.898, 2 Ti at 2.936, 2 Ti at 2.957, 2 Ti at 2.994", "moment_muB": 0.0}, "neighbours_ang": "2 Ti at 2.828, 1 Ti at 2.989, 1 Ti at 3.020, 2 Ti at 3.064, 4 Ti at 3.114, 1 Ti at 3.253, 1 Ti at 3.261", "move_off_the_site_ang": 0.28, "moment_muB": -0.01}}, {"height_ang": -9.42, "r2SCAN": {"without_the_guest": {"neighbours_ang": "2 Ti at 2.866, 4 Ti at 2.879, 6 Ti at 2.936", "moment_muB": -0.01}, "neighbours_ang": "2 Ti at 3.001, 6 Ti at 3.031, 2 Ti at 3.046, 2 Ti at 3.083", "move_off_the_site_ang": 0.04, "moment_muB": -0.0}}, {"height_ang": 11.1, "role": "the reference", "stands_at_eV": 0.0, "r2SCAN": {"without_the_guest": {"neighbours_ang": "2 Ti at 2.866, 4 Ti at 2.876, 4 Ti at 2.936, 2 Ti at 2.943", "moment_muB": -0.0}, "neighbours_ang": "2 Ti at 2.998, 4 Ti at 3.028, 2 Ti at 3.034, 2 Ti at 3.045, 2 Ti at 3.085", "move_off_the_site_ang": 0.04, "moment_muB": -0.0}}], "clean_fault_r2SCAN": {"energy_mJ_per_m2": 294, "expansion_along_the_normal_ang": 0.18, "volume_for_each_site_ang3": 17.45}, "perfect_crystal_r2SCAN": {"space_group": "P6_3/mmc (194)", "unstrained_cell_to_which_the_indices_refer": {"a_ang": 2.936, "b_ang": 2.936, "c_ang": 4.639, "alpha": 90.0, "beta": 90.0, "gamma": 120.0}, "bulk_modulus_at_fixed_shape_and_sites_GPa": 117}, "structures_r2SCAN": {"about": "The atoms are those nearest the guest, in Å from it, with z along the fault's normal.", "cell_ang": [[5.872, -9.278, 0.0], [5.872, 9.278, 0.0], [0.44, 0.0, 23.067]], "at_a_height_of_-0.81_ang": ["La 0.000 0.000 0.000", "Ti 0.448 0.000 2.648", "Ti 3.052 0.000 -0.067", "Ti -1.571 2.343 -1.212", "Ti -1.571 -2.343 -1.212", "Ti -1.039 2.437 1.605", "Ti -1.039 -2.437 1.605", "Ti 1.543 2.381 -1.278", "Ti 1.543 -2.381 -1.278", "Ti -3.142 0.000 -0.311", "Ti 1.513 0.000 -2.876", "Ti -1.552 0.000 -2.890", "Ti 1.922 2.396 1.458", "Ti 1.922 -2.396 1.458", "Ti -2.540 0.000 2.482", "Ti 3.345 0.000 2.560", "Ti -0.028 2.326 -3.683", "Ti -0.028 -2.326 -3.683", "Ti -0.008 4.545 -0.146", "Ti -0.008 -4.545 -0.146", "Ti 0.445 2.331 4.111", "Ti 0.445 -2.331 4.111", "Ti -4.001 -2.295 1.378", "Ti -4.001 2.295 1.378", "Ti -1.048 0.000 5.008", "Ti 4.382 0.000 -2.800", "Ti -2.947 -2.326 -3.738", "Ti -2.947 2.326 -3.738", "Ti 2.915 2.338 -3.761", "Ti 2.915 -2.338 -3.761"], "at_the_reference": ["La 0.000 0.000 0.000", "Ti 0.000 -2.423 -1.767", "Ti 0.000 2.423 -1.767", "Ti 1.566 -2.397 0.983", "Ti 1.566 2.397 0.983", "Ti -1.566 -2.397 0.984", "Ti -1.566 2.397 0.984", "Ti -1.486 0.000 -2.645", "Ti 1.485 0.000 -2.646", "Ti 3.043 0.000 0.083", "Ti -3.044 0.000 0.084", "Ti 1.530 0.000 2.679", "Ti -1.530 0.000 2.679", "Ti 2.894 -2.316 -1.629", "Ti 2.894 2.316 -1.629", "Ti -2.895 -2.316 -1.628", "Ti -2.895 2.316 -1.628", "Ti -0.001 -2.339 3.437", "Ti -0.001 2.339 3.437", "Ti -0.001 4.591 0.039", "Ti -0.001 -4.591 0.039", "Ti -1.489 -2.334 -4.204", "Ti -1.489 2.334 -4.204", "Ti 1.488 -2.334 -4.204", "Ti 1.488 2.334 -4.204", "Ti 4.405 0.000 -2.518", "Ti -4.406 0.000 -2.518", "Ti 2.924 -2.329 3.494", "Ti 2.924 2.329 3.494", "Ti -2.925 -2.330 3.494"]}, "notes_on_the_results": {"doubts": ["r²SCAN gave the host's atoms moments of up to 0.69 μB, though it isn't a magnet, and magnetised the fault even without a guest. It tends to overstate metals' magnetism."]}, "run_times": ["r²SCAN relaxation of the perfect crystal, in the DFT code (2 atoms): 17 s on 8 vCPUs (AMD EPYC).", "r²SCAN single points of the perfect crystal, in the DFT code (18 atoms): 259 s on 8 vCPUs (AMD EPYC).", "r²SCAN relaxations and single points along a slip, in the DFT code, 2 runs (18 atoms): 1,032 to 3,156 s each on 16 vCPUs (AMD EPYC).", "a search of a guest's sites and forms on the learned potential PET-MAD (144 atoms): 41 s on 16 vCPUs (Intel Xeon).", "r²SCAN runs of the wide cell without a guest, in the DFT code, 2 runs (144 atoms): 149 to 595 s each on 16 vCPUs (AMD EPYC, AMD EPYC 9755).", "r²SCAN relaxation and single point of a guest at one site, in the DFT code, 5 runs (144 atoms): 7,678 to 8,917 s each on 32 vCPUs (AMD EPYC 9755).", "PBEsol search for the perfect crystal's volume, in the DFT code (2 atoms): 5 s on 8 vCPUs (AMD EPYC).", "PBEsol single points on r²SCAN's structures, in the DFT code, 3 runs (144 atoms): 1,895 to 3,083 s each on 16 vCPUs (Intel Xeon).", "RPBE search for the perfect crystal's volume, in the DFT code (2 atoms): 7 s on 8 vCPUs (AMD EPYC).", "RPBE single points on r²SCAN's structures, in the DFT code, 3 runs (144 atoms): 1,777 to 3,123 s each on 16 vCPUs (Intel Xeon)."]}